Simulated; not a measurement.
{"property": "ideal tensile strength", "host": "Si2N2O", "host_structure": "sinoite", "load": "tension along [1 0 0]", "series": ["Ideal strengths of sinoite Si2N2O", "The ideal strength of sinoite crystals in tension along [1 0 0]"], "definition": "The crystal is stretched along [1 0 0], which is z, with its atoms and the other five stresses relaxed. The x axis is along [0 1 0]. The ideal strength is the first peak of the true stress against the engineering strain, along a path that keeps the cell's periodicity and the symmetry that the load leaves. It is an upper bound for a crystal with no defects, and real ones usually fail far below it.", "method": "r²SCAN, PBEsol and RPBE each relaxed the crystal and followed its own path, in VASP 6.6.1 (a patched build), in a cell of 10 atoms with 192 k-points and Gaussian smearing of 0.07 eV. All values are from plane waves to 600 eV and the PAW datasets Si, N_GW_new and O_GW_new. Stresses were corrected for the basis's Pulay stress. An optimiser of ours relaxed whatever the load's symmetry leaves free, until what was left should change the stress by about 1% or 0.02 GPa, though a point, even the peak, can be some 6% high where the crystal is about to give way. The highest point was then nudged, within that symmetry, and relaxed again more tightly. A fall of under 2% or 0.03 GPa isn't counted as a peak. The peak is the highest calculated point, so its strain can be off by half a step, and its stress can be about 2% low. HSE06 is a single point at r²SCAN's peak, on 32 k-points. Its stress is the slope of its energy along that path, with r²SCAN's change to the finer mesh added, so it only estimates its own peak. The runs had no spin. r²SCAN's path was tested near its highest stress, and further back if it was unstable there. The test took the phonons by finite displacements (Phonopy), at the 2 wavevectors of a supercell of 20 atoms with 32 k-points, and long waves in every direction from the elastic constants under that stress. It misses instabilities at other wavevectors, and any that has healed by that strain. Wavevectors are in the conventional cell's reciprocal vectors. A long wave's stiffness isn't given where a phonon at Γ is imaginary. Gaps are those on the k-mesh. There is no spin–orbit coupling, zero-point motion or temperature.", "known_errors": "On the cases calculated so far, the main method missed its check against published measurements, most of them taken from abstracts or at second hand: the limit in tension should be at least the strength of the best whiskers, nanowires and sheets, and was 2.4 times that at the median of 31 axes. But it was over 10% below in 5, mostly fcc metals along [1 1 0], whose measurements are themselves doubtful. Over all, the order was right in 84% of the pairs whose measurements differ by over 30%. In a sample of cases, a finer k-mesh with less smearing moved most peaks by under 1%, but several metals' by up to 7%. Where a curve pauses, the mesh can also decide whether that pause counts as the first peak, and so change the value severalfold. Single points in a second code, our DFT code, on the same structures gave most peak stresses within 2%, and all over 1 GPa within 6%. Where PBEsol's peak was estimated in the same way as HSE06's, as a test, it missed that functional's own by 1% at the median, but by over 10% in a few cases.", "peak_stress_GPa": {"r2SCAN": 73.6, "PBEsol": 67.9, "RPBE": 63.7, "HSE06": 78.7}, "agreement": "The methods span 15 GPa, or 21% of their mean size.", "strain_at_the_peak_percent": {"r2SCAN": 32.5, "PBEsol": 31.2, "RPBE": 32.5}, "how_the_path_ends": {"r2SCAN and RPBE": "The stress passes through a smooth peak.", "PBEsol": "The stress falls steeply or the crystal gives way between the peak and a strain of 31.9%."}, "earlier_instability": "In r²SCAN the path becomes unstable at about 27.6% strain and 69.3 GPa, which is 94% of its highest stress, by a soft phonon at Γ. Beyond that the crystal would leave this path. It may fail there, or turn into a less symmetric form that carries more, which wasn't followed.", "peak_stress_over_modulus_under_this_load_r2SCAN": 0.249, "unstrained_crystal": {"space_group": "Cmc2_1 (36)", "conventional_cell_to_which_the_indices_refer": {"r2SCAN": {"a_ang": 8.882, "b_ang": 5.498, "c_ang": 4.854}, "PBEsol": {"a_ang": 8.926, "b_ang": 5.519, "c_ang": 4.867}, "RPBE": {"a_ang": 9.003, "b_ang": 5.574, "c_ang": 4.921}}, "modulus_under_this_load_from_the_elastic_constants_r2SCAN_GPa": 295, "the_same_from_a_parabola_through_the_path's_first_three_points_r2SCAN_GPa": 296, "structure_r2SCAN": {"cell_ang": [[-2.749, 0.0, 4.441], [2.749, 0.0, 4.441], [0.0, 4.854, 0.0]], "atoms_ang": ["Si 0.829 1.367 1.570", "Si -0.829 3.794 7.312", "Si -0.829 3.794 1.570", "Si 0.829 1.367 7.312", "N 0.683 3.041 1.937", "N -0.683 0.614 6.945", "N -0.683 0.614 1.937", "N 0.683 3.041 6.945", "O -1.585 1.114 4.441", "O 1.585 3.541 4.441"]}}, "path_r2SCAN": {"columns": ["strain_percent", "stress_GPa", "energy_meV_per_atom", "volume_change_percent", "strain_along_x_percent", "strain_along_y_percent", "the_Si–O_bond_that_stretches_most_ang", "gap_eV"], "rows": ["0.0 | -0.01 | 0.0 | 0.0 | 0.0 | 0.0 | 1.625 | 5.64", "1.0 | 2.96 | 1.1 | 0.5 | -0.3 | -0.1 | 1.63 | 5.56", "2.5 | 7.45 | 6.8 | 1.4 | -0.8 | -0.3 | 1.638 | 5.4", "5.0 | 15.0 | 27.1 | 2.6 | -1.6 | -0.7 | 1.653 | 5.1", "7.5 | 22.5 | 60.7 | 3.7 | -2.5 | -1.1 | 1.669 | 4.73", "10.0 | 29.9 | 107.1 | 4.7 | -3.4 | -1.4 | 1.687 | 4.32", "12.5 | 37.0 | 165.7 | 5.8 | -4.3 | -1.8 | 1.707 | 3.88", "15.0 | 43.8 | 235.6 | 6.8 | -5.1 | -2.2 | 1.729 | 3.43", "17.5 | 50.2 | 315.9 | 7.8 | -5.9 | -2.5 | 1.753 | 2.99", "20.0 | 56.0 | 405.6 | 8.7 | -6.8 | -2.8 | 1.776 | 2.56", "22.5 | 61.1 | 503.2 | 9.8 | -7.5 | -3.0 | 1.802 | 2.13", "25.0 | 65.5 | 607.8 | 10.7 | -8.4 | -3.3 | 1.826 | 1.76", "27.5 | 69.1 | 717.7 | 11.9 | -9.1 | -3.5 | 1.853 | 1.39", "30.0 | 72.1 | 831.3 | 12.5 | -10.1 | -3.7 | 1.877 | 1.13", "31.7 | 73.3 | 910.9 | 12.3 | -11.1 | -4.1 | 1.877 | 0.97", "32.5 | 73.6 | 946.7 | 11.9 | -12.1 | -4.0 | 1.878 | 0.92", "33.1 | 73.0 | 975.4 | 11.1 | -13.1 | -4.0 | 1.865 | 0.94"]}, "tests_of_stability_r2SCAN": {"columns": ["strain_percent", "lowest_phonon", "stiffness_of_the_softest_long_wave_GPa"], "rows": ["20.0 | 6.97 THz at q = (1, 0, 0.5) | 51.5", "27.5 | 1.63 THz at Γ | 30.1", "30.0 | 7.16i THz at Γ | –"]}, "path_PBEsol_strain_percent_and_stress_GPa": "0.0 0.0; 1.0 2.7; 2.5 6.82; 5.0 13.8; 7.5 20.7; 10.0 27.5; 12.5 34.2; 15.0 40.5; 17.5 46.5; 20.0 51.8; 22.5 56.7; 25.0 60.9; 27.5 64.4; 30.0 67.1; 31.2 67.9", "path_RPBE_strain_percent_and_stress_GPa": "0.0 0.0; 1.0 2.76; 2.5 6.93; 5.0 13.8; 7.5 20.7; 10.0 27.3; 12.5 33.6; 15.0 39.6; 17.5 45.1; 20.0 50.0; 22.5 54.2; 25.0 57.8; 27.5 60.6; 30.0 62.8; 31.7 63.6; 32.5 63.7; 33.1 63.2", "at_the_highest_stress_r2SCAN": {"space_group": "Cmc2_1 (36)", "stresses_xx_yy_zz_yz_xz_xy_GPa_tension_positive": [-0.01, 0.04, 73.6, 0.0, 0.0, 0.0], "bonds_in_the_cell_with_their_lengths_unstrained_and_here_ang": ["4 Si–N: 1.72 to 1.99", "4 Si–O: 1.63 to 1.88", "4 Si–N: 1.73 to 1.75", "4 Si–N: 1.72 to 1.73"], "structure": {"cell_ang": [[-2.417, 0.0, 5.884], [2.417, 0.0, 5.884], [0.0, 4.662, 0.0]], "atoms_ang": ["Si 0.804 1.269 1.864", "Si -0.804 3.600 9.904", "Si -0.804 3.600 1.864", "Si 0.804 1.269 9.904", "N 0.737 2.928 2.365", "N -0.737 0.597 9.403", "N -0.737 0.597 2.365", "N 0.737 2.928 9.403", "O -1.421 1.144 5.884", "O 1.421 3.475 5.884"]}}, "gaps_there_on_HSE06's_mesh_eV": {"HSE06": 1.76, "r2SCAN": 0.92}, "run_times": ["r²SCAN relaxation of the crystal, in VASP (10 atoms): 195 s on 32 vCPUs (AMD EPYC).", "r²SCAN relaxations along the path, in VASP, 2 runs (10 atoms): 442 to 1,412 s each on 32 vCPUs (AMD EPYC).", "HSE06 single point at the peak, in VASP (10 atoms): 218 s on 32 vCPUs (AMD EPYC).", "r²SCAN single point at the peak, in VASP (10 atoms): 23 s on 32 vCPUs (AMD EPYC).", "r²SCAN phonons and stiffness of the unstrained crystal, in VASP (20 atoms): 1,104 s on 32 vCPUs (AMD EPYC).", "r²SCAN phonons and stiffness of the strained crystal, in VASP, 3 runs (20 atoms): 900 to 1,157 s each on 32 vCPUs (AMD EPYC, Intel Xeon).", "PBEsol relaxation of the crystal, in VASP (10 atoms): 74 s on 32 vCPUs (AMD EPYC).", "PBEsol relaxations along the path, in VASP (10 atoms): 652 s on 32 vCPUs (AMD EPYC).", "RPBE relaxation of the crystal, in VASP (10 atoms): 69 s on 32 vCPUs (AMD EPYC).", "RPBE relaxations along the path, in VASP (10 atoms): 1,031 s on 32 vCPUs (AMD EPYC)."]}